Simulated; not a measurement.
{"subject": "Diffusion of Th along the coincidence interface of Ir(111) with N-terminated WC-type TaN(0001)", "series": ["Solutes and the host's own atoms diffusing along the coincidence interface of Ir(111) with N-terminated WC-type TaN(0001), in which the moving element changes", "Diffusion of Th along interfaces of Ir (fcc), in which the liner or cap changes"], "method": "Plane-wave PAW r²SCAN, at a cutoff of 570 eV, with no spin–orbit coupling, zero-point energy, tunnelling or entropy. The periodic cell has 184 sites and one defect, 10.9 Å from its images. Its size is fixed, as are the atoms at its second interface, 12.8 Å away through the Ir and 10.0 Å on the other side. The perfect crystal's cell has 108 sites, and meshes that are about as dense. A learned potential proposed the defect's forms and the hops between them, some of several atoms at once, from 4.5 Å into the Ir, where heights are negative, to 1.0 Å beyond the interface. The guest wasn't tried on the sites of the TaN or inside that, where it may lie lower. An optimiser of ours then relaxed on r²SCAN's forces the forms that might be lowest, and the forms and saddles of the lowest routes, aiming at 0.03 eV/Å, on 4 k-points and with a Gaussian smearing of 0.25 eV. Those runs had no spin. It passed by those of the host's hops that the potential, corrected by the case's DFT results, put about 0.3 eV or more under their route's top. For some lesser hop it found only a path that stays under the route's top, and no saddle. Hops in which atoms pass from site to site in a ring round the cell were left out. Each relaxed hop was traced from end to end, in steps that move no atom by more than about 1 Å, so a short one may have no points but its ends and its top. No frequencies were calculated. Each energy is a single point on 25 k-points, with a search for lower electronic states, extrapolated from a smearing of 0.15 eV. There the program solves a few k-points and interpolates to the rest, and the search's trials take a coarser mesh. The other methods are such single points on r²SCAN's deciding structures, on 25 k-points, scaled to their own volume of Ir: PBEsol (480 eV, lengths × 0.9959) and RPBE (480 eV, lengths × 1.011). Lengths, charges and moments are r²SCAN's. A route is a chain of hops that carries Th on without end, at least partly along the named direction, and its migration barrier is its highest point over that defect's lowest form. A guest and its vacancy or extra atom travel together, within about half the cell's width, so routes on which they part are left out. Each activation energy counts from the lowest state in its own cell, so where the interface binds the mover it can have a higher one than the crystal and still carry more. An activation energy adds the cost of forming that defect from the lowest state of Th in the same cell, with the host's atoms taken from or given to the perfect crystal.", "known_errors": "In random cases without a gap, a second search, twice as hard and on another potential, changed the easiest direction's value by 0.03 eV on average (2% of the mean value), and by over 0.1 eV in 4 of 32, and the other direction's by 0.02 eV on average (1% of the mean value), and by over 0.1 eV in 3 of 32. In tests, mostly of metals' grain boundaries, a new search in a cell of about twice the area changed the easiest direction's value by 0.15 eV on average (8% of the mean value), and by over 0.1 eV in 7 of 12, and the other direction's by 0.13 eV on average (6% of the mean value), and by over 0.1 eV in 3 of 11. One ordered boundary or interface at 0 K isn't a real one, which is more disordered and has many routes.", "lab_check": "This sort missed its lab check, of activation energies along wires' interfaces. Differences between liners or caps were off by 0.39 eV, or 128% of their measured size. Real liners and caps are often amorphous, and ours are crystals.", "clean_interface": {"method": "r²SCAN", "surface_cells_of_wire_and_partner": [16, 13], "angle_between_their_shortest_lattice_vectors_deg": 13.9, "wire_strain_percent": 0, "partner_principal_strains_percent": [2.7, 2.7], "wire_thickness_A": 12.8, "partner_thickness_A": 10.0, "wire_atoms_in_a_full_layer": 16, "wire_atoms_added_at_the_interface": -3, "wires_outer_layers": [{"atoms": 13, "spacing_from_the_partners_first_layer_A": 1.84}], "pairs_across_the_interface": {"Ir-N": {"shortest_A": 1.97, "within_2.54_A": {"pairs_per_nm2": 12.7, "mean_A": 1.99}}, "Ir-Ta": {"shortest_A": 3.02, "within_3.73_A": {"pairs_per_nm2": 28.3, "mean_A": 3.42}}}, "work_of_separation_J_m2": 2.95, "parted_face": "The faces keep the interface's own arrangement or number of atoms, so they aren't both perfect.", "work_of_adhesion_against_a_perfect_face_J_m2": 2.29, "work_of_parting_one_layer_within_the_wire_J_m2": 4.73, "found_by": "learned potentials' searches over translations and the number of the wire's atoms, with the lowest forms relaxed in r²SCAN. The orientation and termination were chosen, and the interface was kept sharp."}, "doubts": ["Some of these results are doubtful; see the notes after them."], "in_the_perfect_crystal": [{"defect": "Th on a site", "searched": {"PET-MAD": {"starts": 5, "forms": 1}, "r²SCAN": {"forms": 1}}, "forms": [{"form": "A", "Th": {"neighbours_A": {"Ir": [2.81, 2.81, 2.81, 2.81, 2.81, 2.81, 2.81, 2.81, 2.81, 2.81, 2.81, 2.81]}, "next_atom_beyond_those_A": 3.84, "Voronoi_volume_A3": 15.7, "from_the_nearest_Ir_site_A": 0.0, "Bader_charge_e": 1.69}, "over_the_lowest_form_eV": {"r²SCAN": 0.0}}], "lowest_form_over_the_lowest_state_of_Th_here_eV": {"r²SCAN": 0.0, "PBEsol": 0.0, "RPBE": 0.0}}, {"defect": "Th in place of Ir, with one Ir vacancy", "searched": {"PET-MAD": {"starts": 20, "forms": 4, "paths": 8}, "r²SCAN": {"forms": 2, "paths": 2}}, "forms": [{"form": "A", "Th": {"neighbours_A": {"Ir": [2.68, 2.68, 2.69, 2.69, 2.84, 2.85, 3.01, 3.01, 3.01, 3.01, 3.19, 3.48, 3.48]}, "next_atom_beyond_those_A": 3.87, "Voronoi_volume_A3": 18.1, "from_the_nearest_Ir_site_A": 0.49, "Bader_charge_e": 1.76}, "emptiest_Ir_site_before_it_was_emptied": {"neighbours_A": {"Ir": [2.72, 2.72, 2.72, 2.72, 2.72, 2.72, 2.72, 2.72, 2.72, 2.72, 2.72, 2.72]}, "next_atom_beyond_those_A": 3.84, "Voronoi_volume_A3": 14.2}, "nearest_atom_to_that_site_now_A": 2.23, "Th_to_that_A": 2.23, "over_the_lowest_form_eV": {"r²SCAN": 0.0}}, {"form": "B", "Th": {"neighbours_A": {"Ir": [2.81, 2.81, 2.81, 2.81, 2.81, 2.82, 2.82, 2.82, 2.82, 2.82, 2.83, 2.83]}, "next_atom_beyond_those_A": 3.82, "Voronoi_volume_A3": 15.8, "from_the_nearest_Ir_site_A": 0.03, "Bader_charge_e": 1.68}, "emptiest_Ir_site_before_it_was_emptied": {"neighbours_A": {"Ir": [2.72, 2.72, 2.72, 2.72, 2.72, 2.72, 2.72, 2.72, 2.72, 2.72, 2.72, 2.72]}, "next_atom_beyond_those_A": 3.84, "Voronoi_volume_A3": 14.2}, "nearest_atom_to_that_site_now_A": 2.6, "Th_to_that_A": 4.68, "over_the_lowest_form_eV": {"r²SCAN": 1.18}}], "lowest_form_over_the_lowest_state_of_Th_here_eV": {"r²SCAN": 0.45, "PBEsol": 0.73, "RPBE": 0.51}, "main_hops": [{"hop": 1, "between_forms": ["A", "A"], "atoms_that_move_A": [["Th", 1.74]], "Th_at_the_top": {"neighbours_A": {"Ir": [2.58, 2.58, 2.58, 2.58]}, "next_atom_beyond_those_A": 3.07, "Voronoi_volume_A3": 19.2, "Bader_charge_e": 1.76}, "top_over_its_two_ends_eV": {"r²SCAN": [0.26, 0.26]}, "top_over_the_lowest_form_eV": {"r²SCAN": 0.26}}, {"hop": 2, "between_forms": ["A", "B"], "atoms_that_move_A": [["Ir", 2.57]], "Ir_at_the_top": {"neighbours_A": {"Ir": [2.47, 2.48, 2.52, 2.53, 2.87, 2.9, 2.99, 3.06], "Th": [3.1]}, "next_atom_beyond_those_A": 3.52, "Voronoi_volume_A3": 17.7, "Bader_charge_e": -0.05}, "top_over_its_two_ends_eV": {"r²SCAN": [2.54, 1.36]}, "top_over_the_lowest_form_eV": {"r²SCAN": 2.54}}], "lowest_route_in_any_direction": {"hops_in_a_repeat": 7, "repeat_A": 2.72, "highest_hop": 2, "migration_barrier_eV": {"r²SCAN": 2.54, "PBEsol": 2.65, "RPBE": 2.35}}}, {"defect": "Th as an interstitial, or on a site beside an interstitial Ir atom", "not_calculated": "The learned potential put this defect's forms, and any routes that it found, over 1 eV above another's."}], "at_the_interface": [{"defect": "Th on a site", "searched": {"PET-MAD": {"starts": 45, "forms": 30}, "r²SCAN": {"forms": 2}}, "forms": [{"form": "A", "Th": {"height_A": -0.82, "neighbours_A": {"N": [2.24, 2.53, 2.74], "Ir": [2.76, 2.89, 2.96]}, "next_atom_beyond_those_A": 3.03, "Voronoi_volume_A3": 18.9, "from_the_nearest_Ir_site_A": 1.43, "Bader_charge_e": 2.19}, "over_the_lowest_form_eV": {"r²SCAN": 0.0}}], "lowest_form_over_the_lowest_state_of_Th_here_eV": {"r²SCAN": 0.54, "PBEsol": 0.39, "RPBE": 0.51}}, {"defect": "Th in place of Ir, with one Ir vacancy", "searched": {"PET-MAD": {"starts": 292, "forms": 341, "paths": 454}, "r²SCAN": {"forms": 72, "paths": 26, "further_tops_looked_at": 23}}, "forms": [{"form": "A", "Th": {"height_A": -1.43, "neighbours_A": {"N": [2.31]}, "next_atom_beyond_those_A": 3.12, "Voronoi_volume_A3": 22.6, "from_the_nearest_Ir_site_A": 1.31, "Bader_charge_e": 2.19}, "emptiest_Ir_site_before_it_was_emptied": {"height_A": -3.08, "neighbours_A": {"Ir": [2.53, 2.64, 2.68, 2.69, 2.7, 2.7, 2.71, 2.72, 2.73, 2.73]}, "next_atom_beyond_those_A": 3.8, "Voronoi_volume_A3": 15.8}, "nearest_atom_to_that_site_now_A": 1.66, "Th_to_that_A": 1.66, "over_the_lowest_form_eV": {"r²SCAN": 0.0}}, {"form": "B", "Th": {"height_A": -0.75, "neighbours_A": {"N": [2.26, 2.37, 2.69], "Ir": [2.63]}, "next_atom_beyond_those_A": 3.01, "Voronoi_volume_A3": 18.0, "from_the_nearest_Ir_site_A": 1.14, "Bader_charge_e": 2.19}, "emptiest_Ir_site_before_it_was_emptied": {"height_A": -0.95, "neighbours_A": {"N": [1.99]}, "next_atom_beyond_those_A": 2.65, "Voronoi_volume_A3": 13.4}, "nearest_atom_to_that_site_now_A": 1.88, "Th_to_that_A": 1.88, "host_atoms_well_off_their_sites": 1, "over_the_lowest_form_eV": {"r²SCAN": 2.73}}, {"form": "C", "Th": {"height_A": -0.7, "neighbours_A": {"N": [2.27, 2.38, 2.56], "Ir": [2.69, 2.85, 2.88]}, "next_atom_beyond_those_A": 3.16, "Voronoi_volume_A3": 17.5, "from_the_nearest_Ir_site_A": 1.32, "Bader_charge_e": 2.17}, "emptiest_Ir_site_before_it_was_emptied": {"height_A": -0.97, "neighbours_A": {"N": [1.98]}, "next_atom_beyond_those_A": 2.65, "Voronoi_volume_A3": 13.3}, "nearest_atom_to_that_site_now_A": 1.99, "Th_to_that_A": 4.04, "host_atoms_well_off_their_sites": 1, "over_the_lowest_form_eV": {"r²SCAN": 3.32}}], "lowest_form_over_the_lowest_state_of_Th_here_eV": {"r²SCAN": 0.0, "PBEsol": 0.0, "RPBE": 0.0}, "main_hops": [{"hop": 1, "between_forms": ["C", "B"], "atoms_that_move_A": [["Th", 3.14], ["Ir", 1.98], ["Ir", 1.2]], "Th_at_the_top": {"height_A": -0.78, "neighbours_A": {"N": [2.14]}, "next_atom_beyond_those_A": 2.8, "Voronoi_volume_A3": 17.1, "Bader_charge_e": 2.07}, "top_over_its_two_ends_eV": {"r²SCAN": [1.04, 1.63]}, "top_over_the_lowest_form_eV": {"r²SCAN": 4.36}}], "lowest_route_along_[-101]": {"highest_hop": 1, "migration_barrier_eV": {"r²SCAN": 4.36, "PBEsol": 4.52, "RPBE": 3.81}}, "lowest_route_along_[1-21]": {"highest_hop": 1, "migration_barrier_eV": {"r²SCAN": 4.36, "PBEsol": 4.52, "RPBE": 3.81}}}, {"defect": "Th as an interstitial, or on a site beside an interstitial Ir atom", "searched": {"PET-MAD": {"starts": 330, "forms": 215, "paths": 578}, "r²SCAN": {"forms": 41, "paths": 32, "further_tops_looked_at": 15}}, "forms": [{"form": "A", "Th": {"height_A": -0.81, "neighbours_A": {"N": [2.26, 2.49, 2.71], "Ir": [2.8, 2.89, 2.93]}, "next_atom_beyond_those_A": 3.01, "Voronoi_volume_A3": 18.7, "from_the_nearest_Ir_site_A": 1.51, "Bader_charge_e": 2.18}, "Ir_atom_farthest_off_a_site": {"height_A": -0.99, "neighbours_A": {"N": [2.56, 2.59, 2.71], "Ir": [2.57, 2.6, 2.62, 2.63, 2.65, 2.67, 2.8, 2.86, 2.9], "Ta": [3.03]}, "next_atom_beyond_those_A": 3.75, "Voronoi_volume_A3": 13.6, "from_the_nearest_Ir_site_A": 2.47}, "Th_to_that_A": 5.51, "host_atoms_well_off_their_sites": 1, "over_the_lowest_form_eV": {"r²SCAN": 0.0}}, {"form": "B", "Th": {"height_A": -0.73, "neighbours_A": {"N": [2.34, 2.34, 2.42], "Ir": [2.62]}, "next_atom_beyond_those_A": 3.07, "Voronoi_volume_A3": 19.1, "from_the_nearest_Ir_site_A": 1.44, "Bader_charge_e": 2.24}, "Ir_atom_farthest_off_a_site": {"height_A": -0.99, "neighbours_A": {"N": [2.27, 2.73, 2.95], "Ir": [2.58, 2.59, 2.65, 2.69, 2.7, 2.73, 2.74, 2.75, 2.81]}, "next_atom_beyond_those_A": 3.39, "Voronoi_volume_A3": 13.5, "from_the_nearest_Ir_site_A": 2.3}, "Th_to_that_A": 5.5, "host_atoms_well_off_their_sites": 2, "over_the_lowest_form_eV": {"r²SCAN": 0.12}}, {"form": "C", "Th": {"height_A": -0.82, "neighbours_A": {"N": [2.19, 2.61, 2.86], "Ir": [2.84, 2.86, 2.9, 2.93]}, "next_atom_beyond_those_A": 3.1, "Voronoi_volume_A3": 18.9, "from_the_nearest_Ir_site_A": 1.63, "Bader_charge_e": 2.17}, "Ir_atom_farthest_off_a_site": {"height_A": -0.98, "neighbours_A": {"N": [2.2, 2.68], "Ir": [2.59, 2.59, 2.61, 2.68, 2.69, 2.69, 2.75, 2.86]}, "next_atom_beyond_those_A": 3.07, "Voronoi_volume_A3": 14.1, "from_the_nearest_Ir_site_A": 2.31}, "Th_to_that_A": 3.96, "host_atoms_well_off_their_sites": 3, "over_the_lowest_form_eV": {"r²SCAN": 0.93}}, {"form": "D", "Th": {"height_A": -0.74, "neighbours_A": {"N": [2.19, 2.51]}, "next_atom_beyond_those_A": 2.77, "Voronoi_volume_A3": 16.9, "from_the_nearest_Ir_site_A": 2.23, "Bader_charge_e": 2.04}, "Ir_atom_farthest_off_a_site": {"height_A": -0.99, "neighbours_A": {"N": [2.55, 2.58, 2.74], "Ir": [2.57, 2.57, 2.58, 2.62, 2.65, 2.65, 2.84, 2.92], "Ta": [3.03]}, "next_atom_beyond_those_A": 3.77, "Voronoi_volume_A3": 14.3, "from_the_nearest_Ir_site_A": 2.46}, "Th_to_that_A": 4.51, "host_atoms_well_off_their_sites": 1, "over_the_lowest_form_eV": {"r²SCAN": 0.99}}, {"form": "E", "Th": {"height_A": -0.67, "neighbours_A": {"N": [2.21, 2.5, 2.62], "Ir": [2.71, 2.85, 2.89, 2.93, 2.94]}, "next_atom_beyond_those_A": 3.03, "Voronoi_volume_A3": 16.3, "from_the_nearest_Ir_site_A": 0.47, "Bader_charge_e": 2.04}, "Ir_atom_farthest_off_a_site": {"height_A": -1.07, "neighbours_A": {"N": [2.37, 2.77, 3.08], "Ir": [2.53, 2.57, 2.59, 2.68, 2.68, 2.72, 2.75], "Th": [2.85]}, "next_atom_beyond_those_A": 3.44, "Voronoi_volume_A3": 14.5, "from_the_nearest_Ir_site_A": 2.4}, "Th_to_that_A": 2.85, "host_atoms_well_off_their_sites": 1, "over_the_lowest_form_eV": {"r²SCAN": 1.04}}], "lowest_form_over_the_lowest_state_of_Th_here_eV": {"r²SCAN": 1.13, "PBEsol": 0.65, "RPBE": 1.12}, "main_hops": [{"hop": 1, "between_forms": ["one that isn't listed", "one that isn't listed"], "atoms_that_move_A": [["Ir", 2.89]], "Ir_at_the_top": {"height_A": -0.99, "neighbours_A": {"N": [2.04]}, "next_atom_beyond_those_A": 2.5, "Voronoi_volume_A3": 16.2, "Bader_charge_e": 0.06}, "top_over_the_lowest_form_eV": {"r²SCAN": 2.9}}, {"hop": 2, "between_forms": ["one that isn't listed", "one that isn't listed"], "atoms_that_move_A": [["Ir", 1.94], ["Ir", 1.94]], "Ir_at_the_top": {"height_A": -0.81, "neighbours_A": {"N": [1.94]}, "next_atom_beyond_those_A": 2.49, "Voronoi_volume_A3": 15.3, "Bader_charge_e": 0.35}, "top_over_the_lowest_form_eV": {"r²SCAN": 2.91}}, {"hop": 3, "between_forms": ["C", "E"], "atoms_that_move_A": [["Ir", 2.75], ["Ir", 2.62], ["Ir", 2.17], ["Th", 1.62]], "Th_at_the_top": {"height_A": -0.72, "neighbours_A": {"N": [2.19, 2.56, 2.61], "Ir": [2.79, 2.88, 2.89]}, "next_atom_beyond_those_A": 2.97, "Voronoi_volume_A3": 16.7, "Bader_charge_e": 2.08}, "top_over_its_two_ends_eV": {"r²SCAN": [2.02, 1.91]}, "top_over_the_lowest_form_eV": {"r²SCAN": 2.95}}, {"hop": 4, "between_forms": ["D", "A"], "atoms_that_move_A": [["Ir", 2.71], ["Ir", 2.63], ["Th", 1.66]], "Th_at_the_top": {"height_A": -0.73, "neighbours_A": {"N": [2.3, 2.36]}, "next_atom_beyond_those_A": 2.73, "Voronoi_volume_A3": 16.3, "Bader_charge_e": 2.03}, "top_over_its_two_ends_eV": {"r²SCAN": [2.08, 3.08]}, "top_over_the_lowest_form_eV": {"r²SCAN": 3.08}}], "lowest_route_along_[-101]": {"highest_hop": 3, "migration_barrier_eV": {"r²SCAN": 2.95, "PBEsol": 3.21, "RPBE": 2.69}}, "lowest_route_along_[1-21]": {"highest_hop": 4, "migration_barrier_eV": {"r²SCAN": 3.08, "PBEsol": 3.21, "RPBE": 2.79}}}], "result": {"in the perfect crystal": {"carried_in_r²SCAN_by": "Th in place of Ir, with one Ir vacancy", "activation_energy_eV": {"r²SCAN": 3.0, "PBEsol": 3.38, "RPBE": 2.86}}, "along [-101]": {"carried_in_r²SCAN_by": "Th as an interstitial, or on a site beside an interstitial Ir atom", "activation_energy_eV": {"r²SCAN": 4.08, "PBEsol": 3.86, "RPBE": 3.81}}, "along [1-21]": {"carried_in_r²SCAN_by": "Th as an interstitial, or on a site beside an interstitial Ir atom", "activation_energy_eV": {"r²SCAN": 4.2, "PBEsol": 3.86, "RPBE": 3.81}}, "segregation_energy_eV_negative_if_bound": {"r²SCAN": -5.76, "PBEsol": -5.47, "RPBE": -5.12}, "easiest_top_over_the_lowest_state_in_the_perfect_crystal_eV": {"r²SCAN": -1.68, "PBEsol": -1.61, "RPBE": -1.31}, "easiest_direction_less_the_perfect_crystal_eV": {"r²SCAN": 1.08, "PBEsol": 0.47, "RPBE": 0.95}, "agreement": "The methods agree on the sign. In r²SCAN, PBEsol and RPBE the activation energy is higher along the interface. They span 0.61 eV, or 56% of the largest.", "with_the_segregation_energy_counted": {"about": "That difference plus the segregation energy is the change in the activation energy of the flux of Th, while it's dilute and in equilibrium with the perfect crystal. A strongly bound one soon fills its sites, and then gains less.", "easiest_direction_less_the_perfect_crystal_eV": {"r²SCAN": -4.68, "PBEsol": -4.99, "RPBE": -4.17}, "agreement": "The methods agree on the sign. In r²SCAN, PBEsol and RPBE that flux has a lower activation energy along the interface. They span 0.82 eV, or 16% of the largest."}, "log10_rates": {"about": "The common logarithm of (kT/h) exp(−E/kT), per second, with that activation energy as E. The prefactor is assumed, and entropies and correlation are left out, so it may be off by a few powers of ten.", "at_100_C": {"easiest direction": {"r²SCAN": -42.2, "PBEsol": -39.2, "RPBE": -38.6, "spread": 3.6}, "perfect crystal": {"r²SCAN": -27.6, "PBEsol": -32.8, "RPBE": -25.7, "spread": 7.1}}, "at_400_C": {"easiest direction": {"r²SCAN": -17.4, "PBEsol": -15.8, "RPBE": -15.4, "spread": 2.0}, "perfect crystal": {"r²SCAN": -9.3, "PBEsol": -12.2, "RPBE": -8.3, "spread": 3.9}}}}, "structures": {"of": "Th as an interstitial, or on a site beside an interstitial Ir atom, at the interface, relaxed in r²SCAN", "cell_A": [[10.8748, 0.0, 0.0], [-5.4374, 9.4178, 0.0], [-0.4424, 0.3898, 22.8331]], "interface_at_z_A": 11.42, "symbols": "Ta Ta Ta Ta Ta Ta Ta Ta Ta Ta Ta Ta Ta N N N N N N N N N N N N N Ir Ir Ir Ir Ir Ir Ir Ir Ir Ir Ir Ir Ir Ir Ir Ir N N N N N N N N N N N N N Ta Ta Ta Ta Ta Ta Ta Ta Ta Ta Ta Ta Ta N N N N N N N N N N N N N Ta Ta Ta Ta Ta Ta Ta Ta Ta Ta Ta Ta Ta N N N N N N N N N N N N N Ir Ir Ir Ir Ir Ir Ir Ir Ir Ir Ir Ir Ir Ir Ir Ir Ir Ir Ir Ir Ir Ir Ir Ir Ir Ir Ir Ir Ir Ir Ir Ir Ir Ir Ir Ir Ir Ir Ir Ir Ir Ir Ir Ir Ir Ir Ir Ir Ir Ir Ir Ir Ir Ir Ir Ir Ir Ir Ir Ir Ir Ir Ir Ir Ir Ir Ir Ir Ir Ir Ir Ir Ir Ir Ir Ir Ir Th", "lowest_form_A": [[4.24, 8.22, 19.28], [6.31, 6.03, 19.2], [-3.7, 8.93, 19.24], [8.37, 3.82, 19.23], [-1.63, 6.71, 19.24], [-0.82, 9.67, 19.27], [-0.36, 1.66, 19.29], [0.43, 4.55, 19.25], [1.27, 7.48, 19.29], [7.55, 0.94, 19.28], [2.52, 2.43, 19.24], [3.36, 5.34, 19.24], [5.44, 3.14, 19.21], [6.0, 7.68, 20.37], [-2.93, 5.48, 20.34], [-2.02, 8.35, 20.38], [-0.93, 3.29, 20.42], [-0.01, 6.17, 20.42], [0.79, 9.21, 20.48], [1.41, 1.15, 20.45], [2.12, 4.19, 20.41], [3.01, 7.04, 20.4], [9.27, 0.47, 20.51], [4.17, 2.06, 20.4], [5.05, 4.89, 20.34], [7.04, 2.67, 20.37], [-0.43, 0.52, 22.31], [-1.57, 2.99, 22.34], [-3.02, 5.28, 22.33], [-4.5, 7.58, 22.34], [2.23, 0.54, 22.32], [1.05, 2.86, 22.46], [-0.28, 5.34, 22.25], [-1.76, 7.7, 22.26], [5.24, 0.46, 22.2], [3.84, 2.7, 22.31], [2.41, 5.04, 22.28], [1.03, 7.58, 22.39], [7.89, 0.48, 22.34], [6.6, 2.84, 22.31], [5.12, 5.13, 22.32], [3.67, 7.46, 22.26], [5.83, 7.78, 12.41], [-2.94, 5.54, 12.34], [-2.11, 8.38, 12.37], [-0.68, 3.31, 12.37], [0.02, 6.24, 12.29], [0.95, 9.12, 12.28], [1.3, 1.14, 12.42], [2.15, 4.06, 12.34], [2.94, 7.05, 12.46], [9.31, 0.47, 12.4], [4.19, 1.84, 12.34], [4.98, 4.89, 12.32], [7.2, 2.66, 12.28], [4.16, 8.19, 13.55], [6.28, 6.02, 13.48], [-3.72, 8.89, 13.53], [8.43, 3.84, 13.48], [-1.62, 6.7, 13.49], [-0.77, 9.61, 13.46], [-0.37, 1.68, 13.54], [0.47, 4.59, 13.51], [1.26, 7.48, 13.62], [7.56, 0.95, 13.49], [2.56, 2.4, 13.5], [3.35, 5.3, 13.52], [5.48, 3.12, 13.45], [5.89, 7.7, 15.0], [-2.89, 5.52, 14.96], [-2.05, 8.43, 14.98], [-0.81, 3.36, 14.99], [0.02, 6.25, 15.0], [0.86, 9.18, 14.99], [1.3, 1.19, 15.0], [2.13, 4.1, 14.99], [2.95, 7.0, 15.05], [9.21, 0.47, 15.01], [4.22, 1.92, 14.96], [5.05, 4.81, 14.95], [7.14, 2.64, 14.95], [4.21, 8.2, 16.41], [6.3, 6.02, 16.36], [-3.73, 8.92, 16.38], [8.39, 3.84, 16.36], [-1.64, 6.74, 16.37], [-0.81, 9.65, 16.37], [-0.39, 1.67, 16.4], [0.44, 4.57, 16.38], [1.28, 7.47, 16.42], [7.56, 0.95, 16.39], [2.54, 2.4, 16.38], [3.37, 5.3, 16.38], [5.46, 3.12, 16.35], [5.89, 7.72, 17.76], [-2.9, 5.53, 17.74], [-2.05, 8.44, 17.76], [-0.81, 3.35, 17.78], [0.03, 6.26, 17.79], [0.86, 9.17, 17.82], [1.29, 1.19, 17.78], [2.1, 4.1, 17.77], [2.94, 7.0, 17.8], [9.24, 0.47, 17.82], [4.21, 1.92, 17.76], [5.04, 4.82, 17.74], [7.13, 2.62, 17.76], [-4.0, 8.74, 1.68], [0.12, 1.7, 1.71], [-1.23, 4.09, 1.67], [-2.62, 6.42, 1.65], [-1.25, 8.76, 1.63], [2.86, 1.66, 1.71], [1.48, 4.05, 1.69], [0.1, 6.42, 1.66], [1.5, 8.76, 1.67], [5.6, 1.66, 1.65], [4.22, 4.0, 1.66], [2.84, 6.35, 1.65], [4.2, 8.74, 1.67], [8.31, 1.71, 1.67], [6.93, 4.04, 1.65], [5.54, 6.37, 1.66], [-2.6, 7.97, 3.87], [1.47, 0.91, 3.92], [0.12, 3.27, 3.88], [-1.25, 5.63, 3.87], [0.13, 7.97, 3.86], [4.21, 0.9, 3.87], [2.85, 3.25, 3.88], [1.48, 5.61, 3.86], [2.85, 7.96, 3.86], [6.92, 0.9, 3.87], [5.57, 3.25, 3.86], [4.2, 5.6, 3.87], [5.55, 7.96, 3.87], [9.63, 0.91, 3.88], [8.27, 3.27, 3.88], [6.91, 5.61, 3.87], [-1.25, 7.2, 6.06], [2.84, 0.13, 6.09], [1.47, 2.48, 6.11], [0.13, 4.83, 6.07], [1.48, 7.19, 6.08], [5.55, 0.12, 6.07], [4.2, 2.48, 6.1], [2.83, 4.81, 6.06], [4.21, 7.19, 6.06], [2.85, 9.53, 6.08], [6.92, 2.48, 6.11], [5.56, 4.82, 6.1], [-3.95, 7.19, 6.08], [0.12, 0.12, 6.1], [-1.25, 2.48, 6.11], [-2.61, 4.83, 6.1], [0.1, 6.39, 8.22], [-1.21, 8.78, 8.3], [2.81, 1.71, 8.32], [1.43, 4.07, 8.34], [2.92, 6.35, 8.23], [1.48, 8.77, 8.26], [5.56, 1.65, 8.31], [4.16, 4.03, 8.31], [5.58, 6.41, 8.31], [4.19, 8.71, 8.32], [8.26, 1.65, 8.33], [6.92, 4.06, 8.3], [-2.55, 6.45, 8.32], [-3.95, 8.78, 8.3], [0.07, 1.7, 8.31], [-1.27, 4.08, 8.34], [-1.07, 5.81, 10.46], [-2.52, 8.06, 10.44], [4.14, 1.02, 10.52], [2.68, 3.39, 10.52], [5.53, 3.21, 10.42], [4.38, 5.51, 10.47], [8.15, 3.19, 10.55], [5.6, 7.95, 10.45], [9.58, 0.81, 10.46], [7.06, 5.67, 10.54], [1.42, 0.95, 10.45], [-0.05, 3.27, 10.47], [6.88, 0.76, 10.52], [7.08, -2.32, 10.61]], "top_of_the_easiest_route_A": [[4.24, 8.22, 19.28], [6.31, 6.03, 19.2], [-3.7, 8.93, 19.24], [8.37, 3.82, 19.23], [-1.63, 6.71, 19.24], [-0.82, 9.67, 19.27], [-0.36, 1.66, 19.29], [0.43, 4.55, 19.25], [1.27, 7.48, 19.29], [7.55, 0.94, 19.28], [2.52, 2.43, 19.24], [3.36, 5.34, 19.24], [5.44, 3.14, 19.21], [6.0, 7.68, 20.37], [-2.93, 5.48, 20.34], [-2.02, 8.35, 20.38], [-0.93, 3.29, 20.42], [-0.01, 6.17, 20.42], [0.79, 9.21, 20.48], [1.41, 1.15, 20.45], [2.12, 4.19, 20.41], [3.01, 7.04, 20.4], [9.27, 0.47, 20.51], [4.17, 2.06, 20.4], [5.05, 4.89, 20.34], [7.04, 2.67, 20.37], [-0.43, 0.52, 22.31], [-1.57, 2.99, 22.34], [-3.02, 5.28, 22.33], [-4.5, 7.58, 22.34], [2.23, 0.54, 22.32], [1.05, 2.86, 22.46], [-0.28, 5.34, 22.25], [-1.76, 7.7, 22.26], [5.24, 0.46, 22.2], [3.84, 2.7, 22.31], [2.41, 5.04, 22.28], [1.03, 7.58, 22.39], [7.89, 0.48, 22.34], [6.6, 2.84, 22.31], [5.12, 5.13, 22.32], [3.67, 7.46, 22.26], [5.85, 7.73, 12.4], [-2.92, 5.57, 12.52], [-2.13, 8.38, 12.39], [-0.8, 3.45, 12.32], [-0.03, 6.35, 12.25], [0.85, 9.2, 12.38], [1.27, 1.15, 12.41], [2.16, 4.11, 12.29], [2.96, 7.04, 12.3], [9.3, 0.51, 12.41], [4.25, 1.93, 12.33], [5.14, 4.81, 12.35], [7.18, 2.76, 12.41], [4.18, 8.22, 13.52], [6.28, 6.05, 13.54], [-3.74, 8.92, 13.53], [8.42, 3.88, 13.6], [-1.64, 6.77, 13.61], [-0.84, 9.65, 13.5], [-0.38, 1.77, 13.51], [0.48, 4.64, 13.47], [1.26, 7.48, 13.49], [7.56, 1.0, 13.49], [2.55, 2.43, 13.48], [3.38, 5.32, 13.51], [5.45, 3.14, 13.51], [5.87, 7.74, 15.0], [-2.9, 5.55, 15.06], [-2.07, 8.47, 15.01], [-0.79, 3.39, 15.0], [0.05, 6.29, 14.99], [0.85, 9.18, 14.99], [1.28, 1.23, 15.0], [2.13, 4.12, 14.96], [2.94, 7.02, 14.98], [9.22, 0.5, 15.0], [4.19, 1.94, 14.98], [5.04, 4.84, 14.99], [7.14, 2.64, 15.0], [4.2, 8.22, 16.39], [6.3, 6.04, 16.38], [-3.74, 8.95, 16.39], [8.4, 3.86, 16.4], [-1.64, 6.77, 16.4], [-0.81, 9.67, 16.39], [-0.39, 1.69, 16.4], [0.45, 4.59, 16.38], [1.28, 7.49, 16.39], [7.55, 0.96, 16.4], [2.53, 2.42, 16.38], [3.36, 5.32, 16.37], [5.46, 3.14, 16.37], [5.88, 7.74, 17.77], [-2.9, 5.54, 17.76], [-2.05, 8.46, 17.78], [-0.8, 3.36, 17.78], [0.04, 6.27, 17.79], [0.86, 9.18, 17.81], [1.29, 1.21, 17.78], [2.1, 4.11, 17.77], [2.94, 7.01, 17.79], [9.24, 0.48, 17.81], [4.2, 1.94, 17.77], [5.03, 4.83, 17.75], [7.13, 2.63, 17.77], [-4.0, 8.73, 1.67], [0.11, 1.68, 1.7], [-1.23, 4.09, 1.66], [-2.61, 6.41, 1.65], [-1.25, 8.75, 1.63], [2.86, 1.64, 1.69], [1.49, 4.04, 1.68], [0.11, 6.41, 1.67], [1.5, 8.75, 1.66], [5.6, 1.65, 1.65], [4.22, 3.98, 1.65], [2.84, 6.34, 1.65], [4.19, 8.71, 1.66], [8.31, 1.7, 1.66], [6.94, 4.03, 1.64], [5.53, 6.36, 1.65], [-2.6, 7.95, 3.86], [1.49, 0.88, 3.88], [0.12, 3.23, 3.85], [-1.24, 5.6, 3.86], [0.12, 7.96, 3.88], [4.21, 0.88, 3.87], [2.85, 3.21, 3.87], [1.49, 5.57, 3.88], [2.84, 7.94, 3.86], [6.92, 0.88, 3.86], [5.57, 3.22, 3.86], [4.19, 5.56, 3.86], [5.54, 7.92, 3.86], [9.63, 0.88, 3.86], [8.28, 3.24, 3.85], [6.91, 5.58, 3.85], [-1.22, 7.16, 6.05], [2.86, 0.08, 6.09], [1.48, 2.43, 6.09], [0.13, 4.79, 6.05], [1.49, 7.15, 6.06], [5.58, 0.11, 6.1], [4.2, 2.44, 6.13], [2.83, 4.78, 6.11], [4.19, 7.13, 6.06], [2.83, 9.49, 6.08], [6.92, 2.45, 6.08], [5.54, 4.78, 6.06], [-3.97, 7.15, 6.02], [0.12, 0.06, 6.05], [-1.25, 2.4, 6.04], [-2.59, 4.8, 6.06], [0.11, 6.34, 8.24], [-1.17, 8.77, 8.32], [2.83, 1.67, 8.32], [1.42, 4.0, 8.31], [2.82, 6.33, 8.26], [1.47, 8.65, 8.3], [5.61, 1.72, 8.36], [4.18, 4.04, 8.44], [5.59, 6.38, 8.22], [4.21, 8.68, 8.26], [8.25, 1.68, 8.3], [6.98, 4.13, 8.26], [-2.57, 6.48, 8.22], [-3.95, 8.71, 8.27], [0.07, 1.61, 8.25], [-1.2, 3.98, 8.18], [0.22, 7.49, 10.48], [-2.47, 8.12, 10.41], [4.19, 1.08, 10.52], [2.54, 3.13, 10.49], [5.74, 4.97, 10.41], [2.87, 7.84, 10.36], [7.18, 2.88, 10.45], [6.78, 0.47, 10.62], [5.66, 7.78, 10.42], [9.54, 0.73, 10.45], [14.22, 5.47, 10.74], [1.36, 0.79, 10.47], [-0.08, 3.03, 10.41], [9.14, 5.26, 10.7]]}, "notes_on_the_results": {"doubts": ["For Th as an interstitial, or on a site beside an interstitial Ir atom, at the interface: its highest hop along [-101] moves 4 atoms at once, by 9.2 Å in all, in a cell only 10.9 Å wide, so its barrier may depend on that width."]}, "run_times": ["search for forms and paths on the learned potential PET-MAD, 41 runs (107 to 185 atoms): 2 to 3,752 s each on 8 vCPUs (AMD EPYC, Intel Xeon).", "search for forms and paths on the learned potential PET-MAD, 3 runs (183 to 185 atoms): 1,889 to 16,092 s each on 16 vCPUs (AMD EPYC).", "force constants on the learned potential PET-MAD, from which DFT's optimiser starts, 54 runs (183 to 185 atoms): 57 to 387 s each on 8 vCPUs (AMD EPYC, Intel Xeon).", "r²SCAN relaxations of forms, paths and saddles in the DFT code, 68 runs (183 to 185 atoms): 15 to 394 s each on one H100.", "r²SCAN single point, with a search for lower electronic states, in the DFT code, 14 runs (183 to 185 atoms): 65 to 95 s each on one H100.", "PBEsol stresses of the perfect crystal, for its lattice, in the DFT code (1 atoms): 5 s on 16 vCPUs (AMD EPYC).", "PBEsol single point, with a search for lower electronic states, in the DFT code, 8 runs (108 to 185 atoms): 28 to 50 s each on one H100.", "RPBE stresses of the perfect crystal, for its lattice, in the DFT code (1 atoms): 5 s on 16 vCPUs (AMD EPYC).", "RPBE single point, with a search for lower electronic states, in the DFT code, 8 runs (108 to 185 atoms): 30 to 51 s each on one H100.", "r²SCAN single point, with a search for lower electronic states, in the DFT code, 2 runs (108 to 184 atoms): 49 to 62 s each on one H200.", "PBEsol single point, with a search for lower electronic states, in the DFT code, 2 runs (108 to 184 atoms): 20 to 35 s each on one H200.", "RPBE single point, with a search for lower electronic states, in the DFT code, 2 runs (108 to 184 atoms): 27 to 34 s each on one H200.", "r²SCAN relaxations of forms, paths and saddles in the DFT code, 5 runs (107 to 108 atoms): 714 to 2,849 s each on 8 vCPUs (Intel Xeon).", "r²SCAN single point, with a search for lower electronic states, in the DFT code, 5 runs (107 to 108 atoms): 349 to 756 s each on 16 vCPUs (AMD EPYC, Intel Xeon, Intel Xeon 6975P-C).", "PBEsol single point, with a search for lower electronic states, in the DFT code, 2 runs (107 atoms): 165 to 234 s each on 16 vCPUs (AMD EPYC).", "RPBE single point, with a search for lower electronic states, in the DFT code, 2 runs (107 atoms): 187 to 243 s each on 16 vCPUs (AMD EPYC)."]}